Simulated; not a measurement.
{"series": "Covers on the 0.74 nm (111) film of NiAl (CsCl type) with both faces ending in Al", "what_changes": "the element on its upper face, at 7.1 atoms per nm²", "about": "These values are gathered from the members' own records, and the series may have further members that aren't given here. A pair of members is compared in the methods that have both. The methods disagree on it if two put it in opposite orders, each by more than any stated margin, and it's otherwise too close to tell if one is within that margin. Signs are counted likewise. A percentage is null where the mean size is within the margin. Agreement between methods doesn't show that they're right.", "quantities": [{"quantity": "the change in the ballistic conductance along [10-1], in % of the bare film's", "methods_and_checks": [{"for": ["Cl", "F", "N"], "about": "Plane-wave DFT in VASP, for perfect, free-standing cuts through the crystal, relaxed in r²SCAN, and scaled to each other method's lattice. The cover has one atom in each repeat of the bare film, or 7.1 per nm². It's perfectly ordered, so it changes the bands but scatters nothing. Its atoms lie 4.0 Å apart, in rows that are 3.5 Å apart and run at 60° to [10-1] and 30° to [1-21]. Sizes are nominal. The ballistic conductance counts the open channels at 300 K, and isn't a resistivity. It hasn't been checked against measurements."}, {"for": ["H", "O"], "about": "Plane-wave DFT in VASP, for perfect, free-standing cuts through the crystal, relaxed in r²SCAN, and scaled to each other method's lattice. The cover has one atom in each repeat of the bare film, or 7.1 per nm². It's perfectly ordered, so it changes the bands but scatters nothing. Its atoms lie 4.0 Å apart, in rows that are 3.5 Å apart and run at 0° to [10-1] and 90° to [1-21]. Sizes are nominal. The ballistic conductance counts the open channels at 300 K, and isn't a resistivity. It hasn't been checked against measurements."}], "members": [{"member": "Cl", "r²SCAN": -10.0, "PBEsol": -11.0, "RPBE": -11.0}, {"member": "F", "r²SCAN": -8.0, "PBEsol": -10.0, "RPBE": -10.0}, {"member": "H", "r²SCAN": -27.0, "PBEsol": -29.0, "RPBE": -30.0}, {"member": "N", "r²SCAN": -40.0, "PBEsol": -42.0, "RPBE": -43.0}, {"member": "O", "r²SCAN": -51.0, "PBEsol": -52.0, "RPBE": -52.0}], "agreement": {"margin": 3.0, "all methods": {"on_each_member's_sign": {"agree": 5, "disagree": 0}, "on_each_pair's_order": {"agree": 9, "disagree": 0, "too_close_to_tell": 1}}, "PBEsol against r²SCAN": {"on_each_member's_sign": {"agree": 5, "disagree": 0}, "on_each_pair's_order": {"agree": 9, "disagree": 0, "too_close_to_tell": 1}, "mean_difference": -1.6, "mean_absolute_difference_as_percent_of_the_mean_size": 5.9, "mean_absolute_difference_in_changes_between_members_as_percent_of_their_mean_size": 2.6}, "RPBE against r²SCAN": {"on_each_member's_sign": {"agree": 5, "disagree": 0}, "on_each_pair's_order": {"agree": 9, "disagree": 0, "too_close_to_tell": 1}, "mean_difference": -2.0, "mean_absolute_difference_as_percent_of_the_mean_size": 7.4, "mean_absolute_difference_in_changes_between_members_as_percent_of_their_mean_size": 5.2}}}, {"quantity": "the change in the ballistic conductance along [1-21], in % of the bare film's", "methods_and_checks": [{"for": ["Cl", "F", "N"], "about": "Plane-wave DFT in VASP, for perfect, free-standing cuts through the crystal, relaxed in r²SCAN, and scaled to each other method's lattice. The cover has one atom in each repeat of the bare film, or 7.1 per nm². It's perfectly ordered, so it changes the bands but scatters nothing. Its atoms lie 4.0 Å apart, in rows that are 3.5 Å apart and run at 60° to [10-1] and 30° to [1-21]. Sizes are nominal. The ballistic conductance counts the open channels at 300 K, and isn't a resistivity. It hasn't been checked against measurements."}, {"for": ["H", "O"], "about": "Plane-wave DFT in VASP, for perfect, free-standing cuts through the crystal, relaxed in r²SCAN, and scaled to each other method's lattice. The cover has one atom in each repeat of the bare film, or 7.1 per nm². It's perfectly ordered, so it changes the bands but scatters nothing. Its atoms lie 4.0 Å apart, in rows that are 3.5 Å apart and run at 0° to [10-1] and 90° to [1-21]. Sizes are nominal. The ballistic conductance counts the open channels at 300 K, and isn't a resistivity. It hasn't been checked against measurements."}], "members": [{"member": "Cl", "r²SCAN": -7.0, "PBEsol": -8.0, "RPBE": -8.0}, {"member": "F", "r²SCAN": -5.0, "PBEsol": -6.0, "RPBE": -7.0}, {"member": "H", "r²SCAN": -24.0, "PBEsol": -25.0, "RPBE": -25.0}, {"member": "N", "r²SCAN": -29.0, "PBEsol": -30.0, "RPBE": -32.0}, {"member": "O", "r²SCAN": -48.0, "PBEsol": -48.0, "RPBE": -47.0}], "agreement": {"margin": 3.0, "all methods": {"on_each_member's_sign": {"agree": 5, "disagree": 0}, "on_each_pair's_order": {"agree": 9, "disagree": 0, "too_close_to_tell": 1}}, "PBEsol against r²SCAN": {"on_each_member's_sign": {"agree": 5, "disagree": 0}, "on_each_pair's_order": {"agree": 9, "disagree": 0, "too_close_to_tell": 1}, "mean_difference": -0.8, "mean_absolute_difference_as_percent_of_the_mean_size": 3.5, "mean_absolute_difference_in_changes_between_members_as_percent_of_their_mean_size": 1.9}, "RPBE against r²SCAN": {"on_each_member's_sign": {"agree": 5, "disagree": 0}, "on_each_pair's_order": {"agree": 9, "disagree": 0, "too_close_to_tell": 1}, "mean_difference": -1.2, "mean_absolute_difference_as_percent_of_the_mean_size": 7.1, "mean_absolute_difference_in_changes_between_members_as_percent_of_their_mean_size": 8.3}}}]}